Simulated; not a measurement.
{"series": "Adsorption of SiF4 on wurtzite ZnO(10-10)", "what_changes": "how the surface is ended", "about": "These values are gathered from the members' own records, and the series may have further members that aren't given here. A pair of members is compared in the methods that have both. The methods disagree on it if two put it in opposite orders, each by more than any stated margin, and it's otherwise too close to tell if one is within that margin. Signs are counted likewise. A percentage is null where the mean size is within the margin. Agreement between methods doesn't show that they're right.", "quantities": [{"quantity": "adsorption energy, in eV", "methods_and_checks": ["Plane-wave PAW DFT, with one adsorbate in a periodic slab's cell. A learned potential proposed the poses, r²SCAN+rVV10 relaxed the best, and the other functionals took its lowest structure, which they relaxed again on metals and left as it was elsewhere, so another form may be lower in them. Each value is for the lowest structure found in which the adsorbate stays whole, counted from the clean slab and the free adsorbate, and is negative for binding. A member that reacted in every start, or in effect in its lowest structure, is missing. Reactions weren't searched for and no barrier was calculated, so a member with no remark on a lower product may be only metastable too. Members can also differ in their cell, as each one's coverage shows, and unlike surfaces in their slab's thickness and in how fully they're ended."], "members": [{"member": "bare wurtzite ZnO(10-10)", "note": "0.7 per nm²; Si bonded to the surface's O at 1.68 Å; its class is unchecked against measurements", "r²SCAN+rVV10": -1.9, "rev-vdW-DF2": -1.5, "RPBE-D3": -1.46, "HSE06-D3": -1.91, "ωB97M-V": -1.99}, {"member": "fluorinated wurtzite ZnO(10-10), with 11.9 F per nm²", "note": "0.7 per nm²; Si bonded to the surface's O at 1.66 Å, with 1 Zn–F and 1 Zn–O bonds of the slab opened; counted from a metastable form of the clean slab; its class is unchecked against measurements; its own record has a doubt", "r²SCAN+rVV10": -0.77, "rev-vdW-DF2": -0.02, "RPBE-D3": 0.46, "HSE06-D3": -0.37, "ωB97M-V": -0.7}, {"member": "hydroxylated wurtzite ZnO(10-10), with 3.0 terminal OH, 3.0 bridging OH and 3.0 H₂O per nm²", "note": "0.7 per nm²; Si bonded to the surface's O at 1.83 Å, hydrogen-bonded, with 1 O–H bond of the slab opened; its class is unchecked against measurements", "r²SCAN+rVV10": -1.09, "rev-vdW-DF2": -0.55, "RPBE-D3": -0.33, "HSE06-D3": -0.9, "ωB97M-V": -1.12}], "agreement": {"margin": 0.05, "all methods": {"on_each_member's_sign": {"agree": 2, "disagree": 1}, "on_each_pair's_order": {"agree": 3, "disagree": 0}}, "rev-vdW-DF2 against r²SCAN+rVV10": {"on_each_member's_sign": {"agree": 2, "disagree": 0, "too_close_to_tell": 1}, "on_each_pair's_order": {"agree": 3, "disagree": 0}, "mean_difference": 0.563, "mean_absolute_difference_as_percent_of_the_mean_size": 44.9, "mean_absolute_difference_in_changes_between_members_as_percent_of_their_mean_size": 31.0}, "RPBE-D3 against r²SCAN+rVV10": {"on_each_member's_sign": {"agree": 2, "disagree": 1}, "on_each_pair's_order": {"agree": 3, "disagree": 0}, "mean_difference": 0.81, "mean_absolute_difference_as_percent_of_the_mean_size": 64.6, "mean_absolute_difference_in_changes_between_members_as_percent_of_their_mean_size": 69.9}, "HSE06-D3 against r²SCAN+rVV10": {"on_each_member's_sign": {"agree": 3, "disagree": 0}, "on_each_pair's_order": {"agree": 3, "disagree": 0}, "mean_difference": 0.193, "mean_absolute_difference_as_percent_of_the_mean_size": 16.0, "mean_absolute_difference_in_changes_between_members_as_percent_of_their_mean_size": 36.3}, "ωB97M-V against r²SCAN+rVV10": {"on_each_member's_sign": {"agree": 3, "disagree": 0}, "on_each_pair's_order": {"agree": 3, "disagree": 0}, "mean_difference": -0.0167, "mean_absolute_difference_as_percent_of_the_mean_size": 5.1, "mean_absolute_difference_in_changes_between_members_as_percent_of_their_mean_size": 14.2}}}]}